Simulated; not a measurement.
{"material": "Fm-3m Co₂MnGa(111) on P-3m1 SnSe₂(0001)", "family": "metals on semiconductors and insulators", "design": {"substrate": "SnSe2", "film": "Co2MnGa", "fit": 1}, "method": "One abrupt interface between two stoichiometric slabs in vacuum, at 0 K, with the film strained to the substrate. Indices are on the axes of each space group's standard setting. Each crystal was relaxed beforehand in r²SCAN+rVV10 in VASP. The learned potential PET-MAD ranked its faces and endings, and with D3 chose the arrangement, and but for magnetic metals and some other magnets set the film's thinning and inner displacements and each slab's far face, which DFT holds as they are. r²SCAN+rVV10 in our DFT code (PAW, 480 eV, dipole correction) relaxed up to 6 Å on each side of the interface, and the same atoms of each slab alone, for up to three pairs of endings. The values are those of the pair with the highest work of separation less the cost of its two cuts, which is the potential's less what the bare slabs gain in DFT. Band edges are those of the unstrained bulk crystals in HSE06, plus any spin–orbit shift from r²SCAN in VASP, lined up by the atoms' potentials in each slab's middle, and followed to the interface along any field there.", "check_against_measurements": {"summary": "The barriers were compared with published measurements on 249 pairs, whatever face was measured and with a pair's two barriers related by its measured gap, and were 0.45 eV off for electrons and 0.53 for holes (root mean square), with the largest misses on wide gaps. Their differences between two substrates under one metal beat predicting none, though for electrons only narrowly without the gaps of over 5 eV, but those between two metals on one substrate didn't: they were 0.44 eV off against 0.38, though 70% of those measured at 0.2 eV or more had the right sign. The works were compared with those of 62 pairs, mostly from liquid drops on ceramics or glass and then raised by 28% (the median by which the solid metals' calculated surface energies exceed their liquids' measured surface tensions), and were 0.76 J/m² too high on average, most of all on nitrides, SiC and diamond, and their differences were worse than predicting none (1.04 against 0.54 J/m²). The dipole is unchecked. Where two metals' barriers were calculated to differ by 0.65 eV or more, the measured difference was typically a third of that, so a ranking of metals is the calculation's, and may not hold in real contacts. The 25 electron barriers that were calculated at 0.6 eV or less, with 1.5 eV or more for holes, were 0.5 eV too low on average. About a fifth of the library was added after this comparison: most of its magnets, ordered alloys and semimetals, every crystal of over 24 atoms, and those with Pr, Nd or a noble gas. Eleven electron barriers with those metals, seven of them Cr's, were then 0.77 eV off, or 0.43 without Cr on BN, which was 2.2 eV too low. Three more were stopped unfinished.", "properties": {"electron barrier": {"bar": "missed, with an error in a change of substrate of 0.63 eV, against a bar of 0.40 and 1.31 for predicting no change", "least_change_taken_as_resolved": "0.65 eV"}, "hole barrier": {"bar": "missed, with an error in a change of substrate of 0.80 eV, against a bar of 0.40 and 1.71 for predicting no change", "least_change_taken_as_resolved": "0.8 eV"}}, "failed": {"a barrier's change between two metals on one substrate": "an error of 0.44 eV, against a bar of 0.40 and 0.38 for predicting no change", "work of separation": "an error in a change of 1.04 J/m², against a bar of 0.45 and 0.54 for predicting no change"}}, "known_limit": "Against measurements of liquid metals on crystals with a gap, this method's works of separation did worse than predicting no change. They are those of ideal, clean faces, and can be many times the measured ones, above all on diamond, SiC and nitrides.", "warnings": ["r²SCAN often makes a magnetic metal's moments too large, as it may Co₂MnGa's.", "Nothing tests how far the two crystals would react in time, or whether this interface could be grown. Other faces, endings or oxygen contents can give very different values."], "caution": "Some of these results are doubtful; see the notes after them.", "substrate": {"formula": "SnSe2", "space_group": "P-3m1", "lattice_lengths_A": [3.835, 3.835, 6.22], "face": "(0001)", "cells_in_the_ending": 1, "outer_planes_before_relaxing": "Se, Sn at 1.6 Å", "on_the_relaxed_bare_face": "each element's outermost atom lies at a depth of 0.0 Å for Se and 1.6 Å for Sn", "hse06_gap_eV": 1.27, "r2scan_rvv10_gap_without_spin_orbit_coupling_eV": 0.89, "spin_orbit_coupling_included": true, "bare_ionisation_energy_eV": 6.45, "bare_electron_affinity_eV": 5.18}, "film": {"formula": "Co2MnGa", "space_group": "Fm-3m", "lattice_lengths_A": [5.66, 5.66, 5.66], "face": "(111)", "cells_in_the_ending": 1, "outer_planes_before_relaxing": "Co, Mn at 0.8 Å, Co at 1.6 Å, Ga at 2.5 Å", "on_the_relaxed_bare_face": "each element's outermost atom lies at a depth of 0.0 Å for Co, 0.9 Å for Mn and 2.5 Å for Ga", "note": "The lattice lengths are the unstrained crystal's, and the bare levels the strained film's.", "bare_work_function_eV": 4.03}, "fit": "1 cell of Co₂MnGa(111) on 1 of SnSe₂(0001), with [1-10] along [11-20], in 12.7 Å² and 28 atoms; the film is strained by −4.2% and −4.2% in the plane and +4.6% along its normal", "values": {"electron_barrier_eV": 0.22, "hole_barrier_eV": 1.05, "work_of_separation_J_per_m2": 3.8, "shortest_distance_across_A": 2.34, "interface_dipole_eV": -1.37}, "standard_errors": {"electron_barrier_eV": 0.2, "hole_barrier_eV": 0.2, "interface_dipole_eV": 0.2}, "definitions": {"electron_barrier_eV": "The substrate's conduction edge less the Fermi level.", "hole_barrier_eV": "The Fermi level less the substrate's valence edge.", "work_of_separation_J_per_m2": "The energy to part the interface into two relaxed slabs, with the film still strained.", "shortest_distance_across_A": "The shortest distance between an atom of the substrate and one of the film.", "interface_dipole_eV": "How far joining raises the film's levels against the substrate's, from where a common vacuum level puts them.", "standard_errors": "Rough allowances for tied endings, a field in a slab, charge in r²SCAN's bands or a semimetal's gap on the k-mesh. They aren't statistical, and leave out the method's own error."}, "search": ["the learned potential PET-MAD, with D3's dispersion, relaxed 32 placings of 2 pairs of endings, and has a work of separation of 3.31 J/m² for this one", "SnSe₂ ends, before relaxing and in one cell of its face, in Se, Sn at 1.6 Å", "Co₂MnGa ends, before relaxing and in one cell of its face, in Co, Mn at 0.8 Å, Co at 1.6 Å, Ga at 2.5 Å", "the potential has no spin, and was given Ni in place of Co and Cr in place of Mn", "in the search, magnetic Co₂MnGa kept its bulk's structure throughout"], "other_endings": [], "bonding": "shortest distance across 2.34 Å (Co–Se, the film's atom first); contacts within 1.17 times their covalent radii and 0.7 Å of both atoms' shortest: Co–Se 31.4 per nm² at 2.34–2.44 Å, Mn–Se 23.6 per nm² at 2.75 Å", "magnetism": ["bulk Co₂MnGa is ferromagnetic, with 0.8 µB on Co and 3.0 µB on Mn and 4.4 µB for each formula unit, which came lowest from 10 collinear starts in VASP's r²SCAN before it was relaxed, by 36 meV for each magnetic atom; longer and non-collinear orders weren't tried, and the real crystal's may differ", "in our DFT code's spheres, which differ from VASP's, its magnetic atoms nearest the interface have 3.1 µB on Mn and 0.9 µB on Co, against 2.9 µB on Mn and 1.6 µB on Co at the bare face; inside the slab they have 2.8 µB on Mn and 0.9 µB on Co", "with spins started as in the bulk, the joined cell has 18.6 µB, and its parts 19.1"], "moments_of_the_structures_atoms_bohr_magnetons": [-0.0, 0.0, -0.0, 0.0, -0.0, 0.0, 0.0, 0.0, -0.0, -0.0, 0.0, 0.03, -0.08, 1.19, 2.95, 1.02, -0.06, 0.81, 2.84, 0.89, -0.06, 0.88, 2.79, 1.03, -0.06, 1.16, 3.1, 0.89], "structure": {"cell_A": [[3.834, 0.0, 0.0], [-1.917, 3.321, 0.0], [0.0, 0.0, 50.4]], "symbols": "Se Sn Se Se Sn Se Se Sn Se Se Sn Se Ga Co Mn Co Ga Co Mn Co Ga Co Mn Co Ga Co Mn Co", "substrate_atoms": 12, "positions_from_the_learned_potential_A": [[1.92, 1.11, 6.95], [0.01, 0.0, 8.51], [0.0, 2.22, 10.09], [1.92, 1.11, 13.12], [0.0, 0.0, 14.7], [0.0, 2.21, 16.27], [1.92, 1.11, 19.34], [0.0, 0.0, 20.92], [0.0, 2.21, 22.49], [1.91, 1.1, 25.47], [1.92, 3.32, 27.0], [0.01, 2.19, 29.82], [1.93, 1.08, 43.45], [0.01, 2.19, 42.6], [1.93, 3.3, 41.74], [1.93, 1.08, 40.89], [0.01, 2.19, 40.04], [1.93, 3.3, 39.18], [1.93, 1.08, 38.33], [0.01, 2.19, 37.47], [1.93, 3.3, 36.62], [1.93, 1.08, 35.76], [0.01, 2.19, 34.91], [1.93, 3.3, 34.05], [1.93, 1.08, 33.2], [0.01, 2.19, 32.34], [1.93, 3.3, 31.49], [1.93, 1.08, 30.64]], "relaxed_positions_A": [[1.92, 1.11, 6.95], [0.01, 0.0, 8.51], [0.0, 2.22, 10.09], [1.92, 1.11, 13.12], [0.0, 0.0, 14.7], [0.0, 2.21, 16.27], [1.92, 1.11, 19.34], [0.0, 0.0, 20.92], [0.0, 2.21, 22.49], [1.92, 1.1, 25.4], [1.92, 3.31, 26.95], [0.01, 2.19, 29.97], [1.93, 1.09, 43.45], [0.01, 2.19, 42.59], [1.93, 3.3, 41.74], [1.93, 1.09, 40.89], [0.01, 2.19, 40.03], [1.93, 3.3, 39.18], [1.93, 1.09, 38.32], [0.01, 2.19, 37.47], [1.93, 3.3, 36.61], [1.93, 1.09, 35.79], [0.01, 2.19, 34.96], [1.93, 3.3, 34.11], [1.93, 1.09, 33.3], [0.01, 2.19, 32.41], [1.93, 3.3, 31.61], [1.93, 1.09, 30.72]], "largest_force_eV_per_A": 0.019}, "notes_on_the_results": {"warnings": ["The Fermi level has reached r²SCAN's own conduction band, whose carriers hold it back, so the barriers are less sure. The edges are read just behind the relaxed atoms.", "The joined cell has rearranged, moving an atom of Se in SnSe₂ by 1.3 Å, and another search could end elsewhere.", "The crystals have begun to react or mix, and the values include that. These atoms have lost at least half of their shortest bonds to their own crystal, and are bonded to the other: 1 Se of SnSe₂ (from Sn to Co)."]}, "run_times": ["structure search with the learned potential PET-MAD and D3 (28 atoms): 60 s on 16 vCPUs (Intel Xeon).", "r²SCAN+rVV10 potentials and edges of a bulk crystal in our DFT code (3 atoms): 5 s on 16 vCPUs (Intel Xeon).", "HSE06 band edges of a bulk crystal in our DFT code (3 atoms): 6 s on 16 vCPUs (AMD EPYC).", "r²SCAN+rVV10 relaxation of a slab in our DFT code, 3 runs (12 to 28 atoms): 15 to 978 s each on 16 vCPUs (AMD EPYC, Intel Xeon).", "r²SCAN+rVV10 single point of a slab in our DFT code, 3 runs (12 to 28 atoms): 15 to 377 s each on 16 vCPUs (AMD EPYC, Intel Xeon)."]}